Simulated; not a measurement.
{"film": "amorphous In–Ga–Mg oxide (In:Ga:Mg = 1:1:1)", "defect": "an oxygen vacancy", "series": "Oxygen vacancies in amorphous In–Ga–Mg oxide (In:Ga:Mg = 1:1:1), from site to site", "method": "Plane-wave PAW DFT in our DFT code, at the one k-point (¼, ¼, ¼) and at the film's own fixed lattice. r²SCAN found the structures, with the middle of a smooth cutoff at 330 eV in the searches and then at 540 eV. HSE06, DD-PBE0 and HISS are single points at those structures, at 510 eV. DD-PBE0 has 1/ε∞ = 0.3 of exact exchange, by the film's calculated ε∞, and HISS is a double range-separated hybrid. An even number of electrons was relaxed without spin, and then tested for a lower magnetic state in r²SCAN, but in the hybrids only at saddles with a narrow gap. \"HSE06, relaxed\" is no single point, but has each structure converged again in HSE06. At each charge DFT relaxed starting structures about the site, and for a full shell that stayed there a learned potential proposed more. The lowest form at the site was taken, which needn't be the lowest in the cell. Where hops were searched, it then settled, step by step, into any lower minimum that it reaches with its electrons kept, either over less than 0.2 eV or, if that minimum is no hop away, by a way no higher than its lowest hop. Values are for the settled form unless they say otherwise. A vacancy lies at that O site of the perfect film which is left over when all O are matched to those by the least movement, so it can move while trapped electrons stay on some of the same metals. An ionised one often settles at another site, and its main level then includes that move. Annealing, which wasn't done, would let an ionised one find lower sites and the glass close up further about it, and so raise its levels. Where no other start held two electrons, some moved metals or an O by 1 to 3 Å to make room for them, and how fast such a form arises is unknown. A hop moves an O or H by over 1.5 Å to another site, or changes what an H is bonded to. It keeps any trapped electrons at every minimum and saddle on its way, and in r²SCAN has a barrier back of at least 0.15 eV. Its barrier is r²SCAN's highest saddle over the start, with no zero-point energy or correction for images. Where it has several, those within 0.1 eV of that one were tested too, and some lower ones, as where its prefactor is large. Its rate adds the waiting time over any of them that lengthens the wait by a quarter or more in some method. An untested one may still be the slowest. A rate is along that one way, and counts no time in any minimum but the start. A hop's end may fall further. A single hop may be undone, so these aren't the activation energies of diffusion. Climbing-image nudged elastic bands (NEBs) ran towards the likeliest neighbouring minima. A saddle was sought at each hump, and any that converged was relaxed down both sides, until saddles, or NEBs with no hump, joined the two ends, or a few rounds had run. The lowest hops found are given, with each sort of end in turn. Rates are from harmonic transition-state theory with quantum modes and no thermal expansion, times Skodje and Truhlar's tunnelling factor for a parabolic barrier. A prefactor is one saddle's rate divided by exp(−barrier/kT), so it includes the zero-point energy, which the barrier leaves out. Every method's rate has r²SCAN's prefactor, in which any other mode within 15 cm⁻¹ of zero counts as 15. The modes are the whole cell's, at the lower cutoff. Structures and charges are r²SCAN's. A metal counts as bonded to O and to H within 2.65 and 2.45 Å for In, 2.35 and 2.2 Å for Ga and 2.65 and 2.45 Å for Mg. A bond to O is broken or made if it passes that by 0.15 Å on both sides. Coordinates are in Å from the O, the vacant site, the H or the middle of two H.", "film's_making": "The film is modelled by 6 cubic and periodic cells of 154 atoms, with no surface and no hydrogen of their own. They're fully oxidised (In at +3, Ga at +3, Mg at +2), so no cation dopes them, and they have no carriers. A learned potential cooled each from a melt, at 30 K/ps from 1,900 to 700 K, at no pressure. Its cations began mixed at random, and cells so small can't show whether they would separate. r²SCAN relaxed the cells to zero pressure, though a cube keeps a shear stress, mostly of 1 to 2 GPa, and aged them: it put a vacancy (neutral, and +2) or a proton at each O, or a hydride beside each metal atom, relaxed, undid that and relaxed again, and kept forms that were over 0.04 eV lower with no O–O or metal–metal bond. A wider search can still find lower ones. A sputtered or ALD film isn't made so, and its structure may differ.", "known_errors": "A random sample of defects was repeated, across some tens of amorphous oxides of In or Sn with various other cations. At the same structures, 55 r²SCAN barriers differed in VASP by 0.04 eV (root mean square; 5% of their mean). Against the RPA at the same structures, 227 barriers differed by 14% of their mean in r²SCAN, 8% in HSE06, 7% in DD-PBE0 and 18% in HISS (root mean squares). On average r²SCAN's were 7% lower, and HISS's 7% higher. The following tests are of the same methods in amorphous In–Ga–Zn oxides, and not in this film. At 34 sites r²SCAN's search was repeated with twice the effort and another seed. Of their 50 lowest barriers, 37 stayed within 0.05 eV. The rest moved by a median of 24%, and three several-fold, mostly as the defect began in another form. At the full cutoff and with opposite finite differences, 12 hops' r²SCAN prefactors moved by 0.08 of a decade (root mean square; 20%), but the harmonic approximation itself wasn't tested. Converged again in cells eight times as large, in r²SCAN at the lower cutoff, 61 barriers moved by 0.10 eV (root mean square; 12% of their mean), and most where the defect rearranges the film widely. Nine more had saddles whose filled level lay over r²SCAN's conduction edge or within 0.3 eV of it, and at least four of those ionised. Even with their electrons kept at the defect, the nine fell by 25% on average (17% in HSE06 at those structures), and two by over 75%. ", "lab_check": "Nothing that this method gives for defects in this film has been checked against measurements. Against six measured amorphous oxides with Sn or Mg, HSE06's gaps were on average 31% too narrow, and HISS's and DD-PBE0's 12 and 15% off (root mean squares). What follows is of the same method in oxides of In, Ga and Zn alone. We found no measured barrier or rate that is known to be this defect's, so these values are unchecked. Models of films' anneals and transistors' drift that were built on like calculations have missed their tests against measurements.", "cell": {"atoms": "In22 Ga22 Mg22 O88", "side_Å": 12.42, "film's_density_g/cm³": 5.2}, "site": "cell 6, site 151 (InGaMg), an O that was chosen at random, apart from its cell's others, but its defect then led to a lower form of the cell, in which it needn't be a typical one", "charges": [{"charge": "+2", "start": {"vacant_O_site_in_the_perfect_film": {"its_metals_(and_how_many_O_each_has)": "Ga at 1.85 Å (4 O), Mg at 1.98 Å (4 O), In at 2.13 Å (5 O)", "Bader_charge_e": -1.41, "electron's_potential_energy_over_the_mean_at_O_eV": 0.43}}, "search": "11 relaxations at neighbouring places, 13 NEBs and 17 saddles", "hops": [{"hop": "the vacancy moves", "saddles_on_the_way": 1, "film's_change": {"furthest_move": "O by 2.49 Å", "move_over_0.5_Å": "3 O, 2 Ga, 5 Mg and 1 In", "bonds_broken": "2 In–O, 1 Ga–O and 8 Mg–O", "bonds_made": "3 In–O, 2 Ga–O and 3 Mg–O"}, "saddle": {"its_unstable_mode_moves_most": "O", "moving_O's_metals": "Ga at 1.71 Å (3 O), Mg at 1.86 Å (4 O)", "atoms_within_3.5_Å_of_the_moving_O_xyz": "O 0.00 0.00 0.00; Ga -1.09 0.72 1.10; Mg 1.67 0.23 -0.80; O 2.17 -1.77 -0.37; O -2.35 -0.51 1.64; O 2.08 2.06 0.17; O -0.54 0.94 -2.99; O -1.01 2.12 2.19; In 1.98 -1.89 1.93; O -0.23 -2.53 2.24", "imaginary_wavenumber_cm⁻¹": 91}, "end": {"metals_about_the_emptied_site": "InGaMg"}, "end_over_the_start_eV": {"r²SCAN": -0.1, "HSE06": -0.23, "DD-PBE0": -0.25, "HISS": -0.31, "HSE06, relaxed": -0.22}, "barrier_eV": {"r²SCAN": 0.7, "HSE06": 0.71, "DD-PBE0": 0.74, "HISS": 0.78}, "barrier's_range_across_methods": {"eV": 0.08, "percent_of_their_mean": 11}, "zero-point_change_eV": 0.01, "rates": {"100 °C": {"prefactor_THz": 2.6, "log10_of_the_rate_per_second": {"r²SCAN": 3.0, "HSE06": 2.9, "DD-PBE0": 2.5, "HISS": 1.9}, "range_in_decades": 1.1}, "250 °C": {"prefactor_THz": 2.9, "log10_of_the_rate_per_second": {"r²SCAN": 5.7, "HSE06": 5.6, "DD-PBE0": 5.4, "HISS": 4.9}, "range_in_decades": 0.8}, "400 °C": {"prefactor_THz": 3.0, "log10_of_the_rate_per_second": {"r²SCAN": 7.2, "HSE06": 7.2, "DD-PBE0": 7.0, "HISS": 6.6}, "range_in_decades": 0.6}}, "notes": ["At the saddle, relaxing in HSE06 led to another structure, with a move of 0.6 Å, so that has no value."]}, {"hop": "the vacancy moves", "saddles_on_the_way": 1, "film's_change": {"furthest_move": "O by 2.67 Å", "move_over_0.5_Å": "4 O, 1 Ga and 3 Mg", "bonds_broken": "2 In–O and 7 Mg–O", "bonds_made": "3 In–O, 2 Ga–O and 2 Mg–O"}, "saddle": {"its_unstable_mode_moves_most": "O", "moving_O's_metals": "Ga at 1.79 Å (4 O), Mg at 2.20 Å (5 O), Mg at 2.21 Å (5 O), In at 2.56 Å (5 O)", "atoms_within_3.5_Å_of_the_moving_O_xyz": "O 0.00 0.00 0.00; Ga 0.83 -1.52 0.42; Mg 1.28 1.53 0.94; Mg -1.23 0.49 1.76; O -2.51 -0.17 0.16; In -1.79 -0.28 -1.80; O 2.03 -0.29 1.62; O 1.74 2.15 -0.82; O -0.53 -2.75 0.74; O -0.35 2.28 1.83; O -0.55 0.74 -3.02; Mg -2.42 -2.22 0.38; O 2.33 -2.50 0.05", "imaginary_wavenumber_cm⁻¹": 37}, "end": {"metals_about_the_emptied_site": "InGaMg2"}, "end_over_the_start_eV": {"r²SCAN": 0.06, "HSE06": 0.05, "DD-PBE0": 0.05, "HISS": 0.07, "HSE06, relaxed": 0.04}, "barrier_eV": {"r²SCAN": 0.86, "HSE06": 0.93, "DD-PBE0": 0.97, "HISS": 1.06, "HSE06, relaxed": 0.94}, "barrier's_range_across_methods": {"eV": 0.19, "percent_of_their_mean": 20}, "zero-point_change_eV": -0.02, "rates": {"100 °C": {"prefactor_THz": 9.8, "log10_of_the_rate_per_second": {"r²SCAN": 1.3, "HSE06": 0.4, "DD-PBE0": -0.1, "HISS": -1.3, "HSE06, relaxed": 0.3}, "range_in_decades": 2.6}, "250 °C": {"prefactor_THz": 9.6, "log10_of_the_rate_per_second": {"r²SCAN": 4.7, "HSE06": 4.0, "DD-PBE0": 3.7, "HISS": 2.8, "HSE06, relaxed": 4.0}, "range_in_decades": 1.9}, "400 °C": {"prefactor_THz": 9.5, "log10_of_the_rate_per_second": {"r²SCAN": 6.5, "HSE06": 6.0, "DD-PBE0": 5.7, "HISS": 5.1, "HSE06, relaxed": 6.0}, "range_in_decades": 1.4}}}, {"hop": "the vacancy moves", "saddles_on_the_way": 1, "film's_change": {"furthest_move": "O by 2.49 Å", "move_over_0.5_Å": "3 O, 2 Mg, 1 In and 1 Ga", "bonds_broken": "2 In–O, 1 Ga–O and 2 Mg–O", "bonds_made": "1 In–O, 1 Ga–O and 4 Mg–O"}, "saddle": {"its_unstable_mode_moves_most": "O", "moving_O's_metals": "Mg at 2.01 Å (5 O), In at 2.07 Å (4 O), Mg at 2.27 Å (5 O), Ga at 2.35 Å (4 O)", "atoms_within_3.5_Å_of_the_moving_O_xyz": "O 0.00 0.00 0.00; Mg -0.93 -1.75 0.28; In -0.55 0.19 -1.99; Mg 0.51 1.05 1.94; Ga 2.00 -1.18 0.38; O 2.26 0.32 1.31; O -1.76 -1.50 -1.53; O 0.84 -2.59 0.66; O -1.41 1.57 2.17; Ga -2.47 1.66 0.58; O -0.84 -1.29 2.86; O 0.84 1.34 -2.91", "imaginary_wavenumber_cm⁻¹": 141}, "end": {"metals_about_the_emptied_site": "InGaMg2"}, "end_over_the_start_eV": {"r²SCAN": -0.08, "HSE06": -0.18, "DD-PBE0": -0.21, "HISS": -0.23, "HSE06, relaxed": -0.18}, "barrier_eV": {"r²SCAN": 1.03, "HSE06": 1.06, "DD-PBE0": 1.1, "HISS": 1.2, "HSE06, relaxed": 1.06}, "barrier's_range_across_methods": {"eV": 0.17, "percent_of_their_mean": 15}, "zero-point_change_eV": -0.04, "rates": {"100 °C": {"prefactor_THz": 100.0, "log10_of_the_rate_per_second": {"r²SCAN": 0.0, "HSE06": -0.3, "DD-PBE0": -0.9, "HISS": -2.2, "HSE06, relaxed": -0.3}, "range_in_decades": 2.3}, "250 °C": {"prefactor_THz": 92.0, "log10_of_the_rate_per_second": {"r²SCAN": 4.0, "HSE06": 3.8, "DD-PBE0": 3.3, "HISS": 2.4, "HSE06, relaxed": 3.7}, "range_in_decades": 1.6}, "400 °C": {"prefactor_THz": 88.0, "log10_of_the_rate_per_second": {"r²SCAN": 6.2, "HSE06": 6.0, "DD-PBE0": 5.7, "HISS": 4.9, "HSE06, relaxed": 6.0}, "range_in_decades": 1.3}}}]}, {"charge": "0", "start": {"vacant_O_site_in_the_perfect_film": {"its_metals_(and_how_many_O_each_has)": "Ga at 1.85 Å (4 O), Mg at 1.98 Å (4 O), In at 2.13 Å (5 O)", "Bader_charge_e": -1.41, "electron's_potential_energy_over_the_mean_at_O_eV": 0.43}, "trapped_electrons": {"of_the_highest_filled_level": "Ga with 3 O has 26% (and gains 0.68 e), In with 4 O has 20% (and gains 0.49 e)", "closest_of_those_metals": "Ga–In at 2.77 Å, against 3.41 in the perfect film"}}, "search": "12 relaxations at neighbouring places, 10 NEBs and 14 saddles", "ionising": "It can give electrons to the conduction band. In r²SCAN the lowest such way found has its top 1.59 eV over the start. That is only an upper bound, and has no rate, since the band lies well over its true edge at this k-point. That way is lower than any hop that was found at this charge, so in r²SCAN it would probably ionise first.", "hops": [{"hop": "the vacancy moves", "saddles_on_the_way": 1, "film's_change": {"furthest_move": "O by 2.51 Å", "move_over_0.5_Å": "2 O, 3 Mg and 1 In", "bonds_broken": "2 Ga–O and 5 Mg–O", "bonds_made": "1 In–O, 1 Ga–O and 3 Mg–O"}, "saddle": {"its_unstable_mode_moves_most": "O", "moving_O's_metals": "Ga at 1.92 Å (4 O), Mg at 2.00 Å (6 O), In at 2.22 Å (5 O)", "atoms_within_3.5_Å_of_the_moving_O_xyz": "O 0.00 0.00 0.00; Ga 0.66 1.67 -0.69; Mg -0.44 -1.05 -1.64; In -1.84 0.92 0.85; O -0.68 2.51 0.22; Ga 2.43 -0.07 -1.61; O -2.40 -1.23 -1.22; O 2.42 2.27 -0.29; Ga 0.65 -0.29 3.28; O 1.48 -1.32 -2.71; O -0.42 -3.07 -1.44", "imaginary_wavenumber_cm⁻¹": 119}, "end": {"trapped_electrons": {"of_the_highest_filled_level": "Ga with 3 O has 19% (and gains 0.65 e), Ga with 3 O has 18% (and gains 0.62 e)", "closest_of_those_metals": "Ga–Ga at 2.36 Å, against 2.94 in the perfect film"}, "metals_about_the_emptied_site": "Ga2Mg"}, "end_over_the_start_eV": {"r²SCAN": -0.05, "HSE06": -0.12, "DD-PBE0": -0.17, "HISS": -0.3, "HSE06, relaxed": -0.12}, "barrier_eV": {"r²SCAN": 2.0, "HSE06": 2.27, "DD-PBE0": 2.5, "HSE06, relaxed": 2.29}, "barrier's_range_across_methods": {"eV": 0.51, "percent_of_their_mean": 22}, "zero-point_change_eV": -0.1, "rates": {"100 °C": {"prefactor_THz": 610.0, "log10_of_the_rate_per_second": {"DD-PBE0": -19.0}}, "250 °C": {"prefactor_THz": 420.0, "log10_of_the_rate_per_second": {"DD-PBE0": -9.5}}, "400 °C": {"prefactor_THz": 360.0, "log10_of_the_rate_per_second": {"DD-PBE0": -4.2}}}, "notes": ["At the saddle, in HISS, the electrons lie in the conduction band, so there is no value.", "At the saddle, in r²SCAN, HSE06 and relaxed HSE06, the highest filled level lies over the conduction edge or within 0.3 eV of it, so in a larger cell the band may take its electrons.", "At the saddle, in HISS, two electrons are unpaired, though the structure was found without spin.", "At the saddle, the program warns of gap_may_close in HISS and relaxed HSE06."]}], "notes": ["The search went on past any minimum in which its electrons stayed on the same two metals, or in the same lone pair of a Sn, Sb or Ge, and counted that as its own site."]}], "note_on_the_runs": "A run of rough relaxations has up to four, with the time of all and the steps of the longest.", "run_times": ["rough r²SCAN relaxations of a search, in our DFT code, 6 runs (153 atoms): 243 to 1,406 s each on 4 vCPUs (AMD EPYC, Intel Xeon).", "rough r²SCAN bands, with their saddles and descents, in our DFT code, 23 runs (153 atoms): 225 to 7,380 s each on 4 vCPUs (AMD EPYC, Intel Xeon).", "r²SCAN saddle search and single point, in our DFT code, 5 runs (153 atoms): 163 to 298 s each on 8 vCPUs (AMD EPYC).", "single points in HSE06, DD-PBE0, HISS, with the search for lower states, in our DFT code, 8 runs (153 atoms): 38 to 247 s each on one H100.", "HSE06 saddle search and single point, in our DFT code, 4 runs (153 atoms): 25 to 44 s each on one H100.", "r²SCAN relaxation and single point, in our DFT code, 4 runs (153 atoms): 138 to 244 s each on 8 vCPUs (AMD EPYC, Intel Xeon).", "HSE06 relaxation and single point, in our DFT code, 4 runs (153 atoms): 23 to 37 s each on one H100.", "the whole cell's rough r²SCAN force constants, by finite differences, in our DFT code, 4 runs (153 atoms): 2,666 to 4,187 s each on 16 vCPUs (AMD EPYC, Intel Xeon).", "the whole cell's rough r²SCAN force constants, by finite differences, in our DFT code, 2 runs (153 atoms): 151 to 168 s each on one H100."]}